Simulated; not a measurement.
{"material": "Fm-3m ZrO₂(110) on P-4m2 CdZnTe₂(112) [zincblende (110)]", "family": "junctions of semiconductors and insulators", "design": {"substrate": "CdZnTe2", "film": "ZrO2 Fm-3m", "fit": 1}, "method": "One abrupt interface between two stoichiometric slabs in vacuum, at 0 K, with the film strained to the substrate. Indices are on the axes of each space group's standard setting. Each crystal was relaxed beforehand in r²SCAN+rVV10 in VASP. The learned potential PET-MAD ranked its faces and endings, and with D3 chose the arrangement, and but for magnetic metals and some other magnets set the film's thinning and inner displacements and each slab's far face, which DFT holds as they are. r²SCAN+rVV10 in our DFT code (PAW, 480 eV, dipole correction) relaxed up to 6 Å on each side of the interface, and the same atoms of each slab alone, for up to three pairs of endings. The values are those of the pair with the highest work of separation less the cost of its two cuts, which is the potential's less what the bare slabs gain in DFT. Band edges are those of the unstrained bulk crystals in HSE06, plus any spin–orbit shift from r²SCAN in VASP, lined up by the atoms' potentials in each slab's middle, and followed to the interface along any field there.", "check_against_measurements": {"summary": "The valence offsets were compared with published measurements on 103 pairs, whatever face was measured, and the conduction offsets on 40, many of them derived from measured gaps. They were 0.91 and 0.93 eV off (root mean square). Half of the valence offsets were within 0.38 eV, but 19 missed by over 1 eV, and the worst by 3.9 eV. Sorted afterwards, those with a face that is said to be made neutral by a partly filled plane, or with a warning of a field, did no better than predicting no change, and those with a gap of over 6 eV were about 1.2 eV off. The work and the dipole are unchecked. About a fifth of the library was added after this comparison: most of its magnets, ordered alloys and semimetals, every crystal of over 24 atoms, and those with Pr, Nd or a noble gas.", "properties": {"valence offset": {"bar": "missed, with a mean error in a change of 0.92 eV, against a bar of 0.35 and 1.76 for predicting no change", "least_change_taken_as_resolved": "0.95 eV"}, "conduction offset": {"bar": "missed, with a mean error in a change of 0.70 eV, against a bar of 0.35 and 1.42 for predicting no change", "least_change_taken_as_resolved": "0.95 eV"}}}, "known_limit": "Our DFT code often warns that a k-mesh, which is shifted off Γ, lacks the crystal's symmetry. For 107 bulk crystals with that warning, the HSE06 gaps were within 0.1 eV of VASP's. Its effect on the slabs is untested.", "warnings": ["CdZnTe₂ is a small ordered cell, which stands for a crystal whose mixed atoms are usually disordered. Its gap and band edges may differ from a random one's by a few tenths of an eV.", "Nothing tests how far the two crystals would react in time, or whether this interface could be grown. Other faces, endings or oxygen contents can give very different values."], "caution": "Some of these results are doubtful; see the notes after them.", "substrate": {"formula": "CdZnTe2", "space_group": "P-4m2", "lattice_lengths_A": [4.431, 4.431, 6.381], "face": "(112)", "cells_in_the_ending": 1, "outer_planes_before_relaxing": "CdZnTe₂, CdZnTe₂ at 2.3 Å", "on_the_relaxed_bare_face": "each element's outermost atom lies at a depth of 0.0 Å for Te, 0.9 Å for Cd and 0.9 Å for Zn", "hse06_gap_eV": 1.53, "r2scan_rvv10_gap_without_spin_orbit_coupling_eV": 1.36, "spin_orbit_coupling_included": true, "bare_ionisation_energy_eV": 5.37, "bare_electron_affinity_eV": 3.84}, "film": {"formula": "ZrO2", "space_group": "Fm-3m", "lattice_lengths_A": [5.081, 5.081, 5.081], "face": "(110)", "cells_in_the_ending": 1, "outer_planes_before_relaxing": "ZrO₂, ZrO₂ at 1.8 Å", "on_the_relaxed_bare_face": "each element's outermost atom lies at a depth of 0.0 Å for O and 0.3 Å for Zr", "note": "The lattice lengths are the unstrained crystal's, and the bare levels the strained film's.", "hse06_gap_eV": 5.0, "r2scan_rvv10_gap_without_spin_orbit_coupling_eV": 3.89, "spin_orbit_coupling_included": true, "bare_ionisation_energy_eV": 6.6, "bare_electron_affinity_eV": 1.6}, "fit": "3 cells of ZrO₂(110) on 1 of CdZnTe₂(112), with [1-1-2] along [1-10], in 56.0 Å² and 139 atoms; the film is strained by +1.6% and +0.7% in the plane and −0.8% along its normal", "values": {"valence_offset_eV": -3.05, "conduction_offset_eV": 0.41, "work_of_separation_J_per_m2": 0.74, "shortest_distance_across_A": 1.88, "interface_dipole_eV": -1.82, "alignment": "straddling (type I), with the lower conduction edge in CdZnTe₂ and the higher valence edge in CdZnTe₂"}, "standard_errors": {}, "definitions": {"valence_offset_eV": "The film's valence edge less the substrate's.", "conduction_offset_eV": "The film's conduction edge less the substrate's.", "work_of_separation_J_per_m2": "The energy to part the interface into two relaxed slabs, with the film still strained.", "shortest_distance_across_A": "The shortest distance between an atom of the substrate and one of the film.", "interface_dipole_eV": "How far joining raises the film's levels against the substrate's, from where a common vacuum level puts them."}, "search": ["the learned potential PET-MAD, with D3's dispersion, relaxed 32 placings, and has a work of separation of 0.81 J/m² for this one", "CdZnTe₂ ends, before relaxing and in one cell of its face, in CdZnTe₂, CdZnTe₂ at 2.3 Å", "ZrO₂ ends, before relaxing and in one cell of its face, in ZrO₂, ZrO₂ at 1.8 Å", "CdZnTe₂'s indices are on its ordered cell's axes, and its (112) is the (110) face of its parent zincblende"], "other_endings": [], "bonding": "shortest distance across 1.88 Å (O–Zn, the film's atom first); contacts within 1.17 times their covalent radii and 0.7 Å of both atoms' shortest: O–Zn 1.8 per nm² at 1.88 Å, Zr–Te 1.8 per nm² at 2.95 Å", "structure": {"cell_A": [[6.266, 0.0, 0.0], [0.0, 8.943, 0.0], [0.0, 0.0, 56.0]], "symbols": "Te Cd Zn Te Te Cd Zn Te Te Cd Zn Te Te Cd Zn Te Te Cd Zn Te Te Cd Zn Te Te Cd Zn Te Te Cd Zn Te Te Cd Zn Te Te Cd Zn Te Zr O O Zr O O Zr O O Zr O O Zr O O Zr O O Zr O O Zr O O Zr O O Zr O O Zr O O Zr O O Zr O O Zr O O Zr O O Zr O O Zr O O Zr O O Zr O O Zr O O Zr O O Zr O O Zr O O Zr O O Zr O O Zr O O Zr O O Zr O O Zr O O Zr O O Zr O O Zr O O Zr O O", "substrate_atoms": 40, "positions_from_the_learned_potential_A": [[1.54, 8.49, 7.49], [2.68, 1.92, 8.3], [2.69, 6.33, 8.34], [1.32, 4.25, 7.65], [4.73, 6.3, 9.93], [0.09, 8.62, 9.89], [0.02, 4.15, 9.93], [4.75, 2.0, 10.13], [1.56, 4.1, 12.11], [3.13, 6.42, 12.23], [3.13, 1.95, 12.23], [1.57, 8.75, 12.32], [4.7, 1.9, 14.37], [0.0, 4.23, 14.46], [0.0, 8.7, 14.46], [4.7, 6.56, 14.56], [1.57, 8.65, 16.61], [3.13, 2.03, 16.7], [3.13, 6.5, 16.7], [1.57, 4.36, 16.79], [4.7, 6.45, 18.84], [0.0, 8.78, 18.93], [0.0, 4.31, 18.93], [4.7, 2.17, 19.03], [1.57, 4.26, 21.08], [3.13, 6.59, 21.17], [3.13, 2.11, 21.17], [1.57, 8.92, 21.26], [4.65, 2.03, 23.33], [6.18, 4.36, 23.35], [0.04, 8.9, 23.47], [4.74, 6.76, 23.44], [1.49, 8.78, 25.7], [3.06, 2.15, 25.71], [3.17, 6.74, 25.57], [1.66, 4.56, 25.48], [4.38, 6.48, 27.84], [6.09, 8.62, 28.12], [6.26, 4.64, 27.48], [5.02, 2.31, 27.74], [4.62, 2.65, 48.19], [0.47, 3.36, 48.47], [2.67, 1.79, 48.51], [1.52, 2.61, 46.91], [1.43, 0.45, 46.68], [5.63, 1.91, 46.64], [4.95, 2.43, 44.69], [0.98, 3.0, 44.87], [3.1, 1.5, 44.73], [1.78, 2.44, 43.02], [1.77, 0.2, 43.02], [5.96, 1.69, 43.02], [4.91, 2.44, 41.24], [0.73, 3.19, 41.24], [2.83, 1.69, 41.24], [1.78, 2.44, 39.46], [1.77, 0.2, 39.46], [5.96, 1.69, 39.46], [4.91, 2.44, 37.67], [0.73, 3.19, 37.68], [2.83, 1.69, 37.67], [1.78, 2.44, 35.89], [1.77, 0.2, 35.89], [5.96, 1.69, 35.89], [4.95, 2.43, 34.17], [0.8, 3.04, 34.17], [2.94, 1.56, 34.08], [1.78, 2.4, 32.44], [1.58, 0.17, 32.41], [5.93, 1.94, 32.04], [4.53, 2.49, 30.64], [1.15, 4.71, 28.97], [2.6, 1.74, 30.62], [0.44, 5.63, 48.19], [2.56, 6.34, 48.47], [4.76, 4.78, 48.51], [3.61, 5.59, 46.91], [3.52, 3.43, 46.68], [1.45, 4.89, 46.64], [0.77, 5.41, 44.69], [3.07, 5.98, 44.87], [5.19, 4.48, 44.73], [3.87, 5.42, 43.02], [3.86, 3.19, 43.02], [1.78, 4.67, 43.02], [0.73, 5.42, 41.24], [2.82, 6.17, 41.24], [4.91, 4.67, 41.24], [3.87, 5.42, 39.46], [3.86, 3.19, 39.46], [1.78, 4.67, 39.46], [0.73, 5.42, 37.67], [2.82, 6.17, 37.68], [4.91, 4.67, 37.67], [3.87, 5.42, 35.89], [3.86, 3.19, 35.89], [1.78, 4.67, 35.89], [0.77, 5.4, 34.13], [2.93, 6.0, 34.01], [5.09, 4.62, 34.06], [4.04, 5.44, 32.23], [3.69, 3.3, 32.42], [1.4, 4.48, 32.19], [0.81, 5.63, 30.55], [2.8, 6.33, 30.85], [5.12, 4.47, 30.68], [2.53, 8.61, 48.19], [4.65, 0.38, 48.47], [0.58, 7.76, 48.51], [5.7, 8.57, 46.91], [5.6, 6.42, 46.68], [3.54, 7.88, 46.64], [2.86, 8.39, 44.69], [5.16, 0.02, 44.87], [1.01, 7.46, 44.73], [5.96, 8.4, 43.02], [5.95, 6.17, 43.02], [3.87, 7.65, 43.02], [2.82, 8.4, 41.24], [4.91, 0.2, 41.24], [0.74, 7.65, 41.24], [5.96, 8.4, 39.46], [5.95, 6.17, 39.46], [3.87, 7.65, 39.46], [2.82, 8.4, 37.67], [4.91, 0.2, 37.68], [0.74, 7.65, 37.67], [5.96, 8.4, 35.89], [5.95, 6.17, 35.89], [3.87, 7.65, 35.89], [2.73, 8.3, 34.19], [5.27, 0.29, 34.01], [0.91, 7.46, 34.27], [5.81, 8.57, 32.06], [5.86, 6.46, 32.25], [3.81, 7.91, 32.45], [2.73, 8.45, 30.8], [4.69, 0.28, 30.47], [0.8, 7.86, 30.21]], "relaxed_positions_A": [[1.54, 8.49, 7.49], [2.68, 1.92, 8.3], [2.69, 6.33, 8.34], [1.32, 4.25, 7.65], [4.73, 6.3, 9.93], [0.09, 8.62, 9.89], [0.02, 4.15, 9.93], [4.75, 2.0, 10.13], [1.56, 4.1, 12.11], [3.13, 6.42, 12.23], [3.13, 1.95, 12.23], [1.57, 8.75, 12.32], [4.7, 1.9, 14.37], [0.0, 4.23, 14.46], [0.0, 8.7, 14.46], [4.7, 6.56, 14.56], [1.57, 8.65, 16.61], [3.13, 2.03, 16.7], [3.13, 6.5, 16.7], [1.57, 4.36, 16.79], [4.7, 6.45, 18.84], [0.0, 8.78, 18.93], [0.0, 4.31, 18.93], [4.7, 2.17, 19.03], [1.57, 4.26, 21.08], [3.13, 6.59, 21.17], [3.13, 2.11, 21.17], [1.57, 8.92, 21.26], [4.65, 2.05, 23.35], [6.17, 4.38, 23.32], [0.03, 8.91, 23.42], [4.73, 6.78, 23.47], [1.57, 8.82, 25.61], [3.03, 2.26, 25.69], [3.21, 6.72, 25.62], [1.59, 4.63, 25.51], [4.36, 6.56, 27.96], [5.92, 8.76, 27.66], [6.27, 4.69, 27.57], [4.9, 2.42, 27.82], [4.6, 2.6, 48.29], [0.46, 3.32, 48.57], [2.66, 1.75, 48.62], [1.51, 2.57, 47.01], [1.41, 0.41, 46.78], [5.61, 1.87, 46.74], [4.93, 2.39, 44.79], [0.96, 2.95, 44.97], [3.08, 1.46, 44.83], [1.76, 2.39, 43.12], [1.76, 0.16, 43.12], [5.94, 1.64, 43.12], [4.89, 2.39, 41.34], [0.71, 3.14, 41.34], [2.81, 1.64, 41.34], [1.76, 2.39, 39.56], [1.76, 0.16, 39.56], [5.94, 1.64, 39.56], [4.89, 2.39, 37.78], [0.71, 3.14, 37.78], [2.81, 1.64, 37.78], [1.76, 2.39, 35.99], [1.76, 0.16, 35.99], [5.94, 1.64, 35.99], [4.94, 2.38, 34.24], [0.8, 2.99, 34.28], [2.94, 1.51, 34.2], [1.76, 2.35, 32.56], [1.57, 0.14, 32.54], [5.9, 1.9, 32.16], [4.49, 2.43, 30.74], [1.15, 4.72, 29.06], [2.55, 1.72, 30.73], [0.43, 5.58, 48.29], [2.54, 6.3, 48.57], [4.74, 4.73, 48.62], [3.6, 5.55, 47.01], [3.5, 3.39, 46.78], [1.44, 4.85, 46.74], [0.75, 5.37, 44.79], [3.05, 5.93, 44.97], [5.17, 4.44, 44.83], [3.85, 5.37, 43.12], [3.85, 3.14, 43.12], [1.77, 4.62, 43.12], [0.72, 5.37, 41.34], [2.8, 6.12, 41.34], [4.9, 4.62, 41.34], [3.85, 5.37, 39.56], [3.85, 3.14, 39.56], [1.77, 4.62, 39.56], [0.72, 5.37, 37.78], [2.8, 6.12, 37.78], [4.9, 4.62, 37.78], [3.85, 5.37, 35.99], [3.85, 3.14, 35.99], [1.77, 4.62, 35.99], [0.75, 5.36, 34.2], [2.94, 5.95, 34.12], [5.09, 4.54, 34.18], [4.01, 5.39, 32.33], [3.67, 3.25, 32.53], [1.38, 4.44, 32.29], [0.77, 5.6, 30.65], [2.78, 6.27, 30.96], [5.11, 4.42, 30.8], [2.52, 8.56, 48.29], [4.63, 0.34, 48.57], [0.57, 7.71, 48.62], [5.68, 8.53, 47.01], [5.59, 6.37, 46.78], [3.53, 7.83, 46.74], [2.84, 8.35, 44.79], [5.14, -0.03, 44.97], [0.99, 7.42, 44.83], [5.94, 8.35, 43.12], [5.94, 6.12, 43.12], [3.85, 7.6, 43.12], [2.81, 8.35, 41.34], [4.89, 0.16, 41.34], [0.72, 7.6, 41.34], [5.94, 8.35, 39.56], [5.94, 6.12, 39.56], [3.85, 7.6, 39.56], [2.81, 8.35, 37.78], [4.89, 0.16, 37.78], [0.72, 7.6, 37.78], [5.94, 8.35, 35.99], [5.94, 6.12, 35.99], [3.85, 7.6, 35.99], [2.74, 8.27, 34.28], [5.25, 0.21, 34.12], [0.93, 7.41, 34.4], [5.8, 8.52, 32.13], [5.85, 6.4, 32.43], [3.8, 7.86, 32.53], [2.69, 8.4, 30.9], [4.65, 0.28, 30.58], [0.75, 7.79, 30.43]], "largest_force_eV_per_A": 0.077}, "notes_on_the_results": {"warnings": ["The joined cell has rearranged, moving an atom of O in ZrO₂ by 2.3 Å, and another search could end elsewhere.", "The crystals have begun to react or mix, and the values include that. These atoms have lost at least half of their shortest bonds to their own crystal, and are bonded to the other: 1 O of ZrO₂ (from Zr to Zn)."]}, "run_times": ["structure search with the learned potential PET-MAD and D3 (139 atoms): 423 s on 16 vCPUs (AMD EPYC).", "r²SCAN+rVV10 potentials and edges of a bulk crystal in our DFT code, 2 runs (3 to 4 atoms): 3 to 5 s each on 16 vCPUs (AMD EPYC).", "HSE06 band edges of a bulk crystal in our DFT code, 2 runs (3 to 4 atoms): 7 to 8 s each on 16 vCPUs (AMD EPYC, Intel Xeon).", "r²SCAN+rVV10 relaxation of a slab in our DFT code, 3 runs (40 to 139 atoms): 32 to 1,230 s each on 16 vCPUs (AMD EPYC, Intel Xeon).", "r²SCAN+rVV10 single point of a slab in our DFT code, 3 runs (40 to 139 atoms): 39 to 245 s each on 16 vCPUs (AMD EPYC, Intel Xeon)."]}